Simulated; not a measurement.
{"film": "amorphous Ga–Zn oxide (Ga:Zn = 1:1)", "defect": "one added F", "series": "Added F atoms in amorphous Ga–Zn oxide (Ga:Zn = 1:1), from site to site", "method": "Plane-wave PAW DFT in our DFT code, at the one k-point (¼, ¼, ¼) and at the film's own fixed lattice. r²SCAN found the structures, with the middle of a smooth cutoff at 330 eV in the searches and then at 540 eV. HSE06, DD-PBE0 and HISS are single points at those structures, at 510 eV. DD-PBE0 has 1/ε∞ = 0.306 of exact exchange, by the film's calculated ε∞, and HISS is a double range-separated hybrid. An even number of electrons was relaxed without spin, and then tested for a lower magnetic state in r²SCAN, but not in the hybrids. \"HSE06, relaxed\" is no single point, but has each structure converged again in HSE06. At each charge DFT relaxed starting structures about the site. Where a first round of those gave a form of the wanted sort, with an even number of electrons, a learned potential proposed more. The lowest form of that sort was taken, which needn't be the lowest in the cell. Where hops were searched, it then settled, step by step, into any lower minimum that it reaches with its charge kept, either over less than 0.2 eV or, if that minimum is no hop away, by a way no higher than its lowest hop. The film wasn't annealed about it. Only the ion F⁻ was searched, between the film's atoms or in the place of an O that it pushes out. The first starts lay within about 3.5 Å of the chosen O, and were followed wherever they relaxed to. A hop moves the defect by over 1.5 Å, or changes which anions are bonded to each other. It keeps its charge all the way, and in r²SCAN has a barrier back of at least 0.15 eV. Ways on which the charge leaves for a band weren't aimed at, and don't count. A move of under 2.5 Å counts only if the ion both loses a metal and gains one. Changing places with an O was hardly searched. A hop may only cross the void that it's in, and leaving that can take several times as much, so the lowest doesn't show how mobile it is. A hop's barrier is r²SCAN's highest saddle over the start, with no zero-point energy or correction for images. Where it has several, those within 0.1 eV of that one were tested too, and some lower ones, as where its prefactor is large. Its rate adds the waiting time over any of them that lengthens the wait by a quarter or more in some method. An untested one may still be the slowest. A rate is along that one way, and counts no time in any minimum but the start. A hop's end may fall further. A single hop may be undone, so these aren't the activation energies of diffusion. Climbing-image nudged elastic bands (NEBs) ran towards the likeliest neighbouring minima. A saddle was sought at each hump, and any that converged was relaxed down both sides, until saddles, or NEBs with no hump, joined the two ends, or a few rounds had run. The lowest hops found are given, with each sort of end in turn. Rates are from harmonic transition-state theory with quantum modes and no thermal expansion, times Skodje and Truhlar's tunnelling factor for a parabolic barrier. A prefactor is one saddle's rate divided by exp(−barrier/kT), so it includes the zero-point energy, which the barrier leaves out. Every method's rate has r²SCAN's prefactor, in which any other mode within 15 cm⁻¹ of zero counts as 15. The modes are the whole cell's, at the lower cutoff. Structures and charges are r²SCAN's. A way that was still unjoined after a few rounds of NEBs was dropped, unless those put it under every joined hop, in which case more were run. In, Ga and Zn count as bonded to O, F or N within 2.65, 2.35 and 2.5 Å, and to Cl within 0.35 more. Two anions are bonded within 2.1 Å, or 2.3 with Cl. A metal's count of O leaves out an added O₂. Its bond to O is broken or made if it passes that length by 0.15 Å on both sides.", "film's_making": "The film is modelled by 8 cubic, periodic and stoichiometric cells of 162 atoms, with no surface and no hydrogen of their own. A learned potential cooled each from a melt, at 10 K/ps from 1,900 to 700 K, at no pressure. r²SCAN relaxed the cells to zero pressure, though a cube keeps a shear stress of about 1 GPa, and aged them: it put a vacancy (neutral, and +2) or a proton at each O, or a hydride beside each metal atom, relaxed, undid that and relaxed again, and kept any form that was over 0.04 eV lower with no O–O or metal–metal bond. A wider search can still find lower ones. A sputtered or ALD film isn't made so, and its structure may differ.", "known_errors": "At 14 sites of seven such defects in two compositions, r²SCAN's search was repeated with about twice the starts and paths. Two, of F and Cl in an O's place, found lower starts and hadn't ended. Of the others' 14 lowest barriers, eight stayed within 0.05 eV, and six fell, by 3 to 23%, so a lower hop is often missed. Converged again in cells four times as large, in r²SCAN at the lower cutoff, 13 barriers moved by 0.06 eV (root mean square; 4% of their mean), and one of them by about 20%. Another, which moves 26 atoms, didn't converge there. At the same structures, 94 r²SCAN barriers, none of them O₂'s, differed in VASP by 0.05 eV (root mean square; 4% of their mean), and the oxide ion's by 9%. Against the RPA at the same structures, 131 barriers of F, Cl, N₂ and the oxide ion differed by 8% in r²SCAN, 4% in HSE06, 5% in DD-PBE0 and 14% in HISS (root mean squares, over their mean of 1.3 eV). These defects' prefactors weren't tested, and nor was the harmonic approximation.", "lab_check": "We know of no measured barrier or rate that is surely this defect's, so these values are unchecked.", "cell": {"atoms": "Ga36 Zn36 O90", "side_Å": 12.7, "film's_density_g/cm³": 5.17}, "site": "cell 5, site 101, an O that was chosen at random, apart from its cell's others", "charges": [{"charge": "−1", "start": {"it_is": "a fluoride ion", "its_anions": [{"atom": "F", "its_metals_(and_how_many_O_each_has)": "Zn at 1.94 Å (3 O), Zn at 1.99 Å (4 O)", "Bader_charge_e": -0.8}]}, "search": "42 relaxations at neighbouring places, 31 NEBs and 33 saddles, some of which may be the same", "hops": [{"hop": "F moves to another place", "its_move_Å": 2.54, "its_metals": {"kept": "Zn", "lost": "Zn", "gained": "Ga"}, "saddles_on_the_way": 1, "film's_change": {"furthest_move": "F by 2.54 Å", "move_over_0.5_Å": "1 F, 2 Zn and 1 O", "bonds_broken": "1 Ga–O and 2 Zn–O", "bonds_made": "3 Zn–O"}, "saddle": {"its_unstable_mode_moves_most": "F", "its_anions": [{"atom": "F", "its_metals_(and_how_many_O_each_has)": "Zn at 1.88 Å (2 O)", "Bader_charge_e": -0.8}], "atoms_within_3.5_Å_of_the_moving_F_xyz": "F 0.00 0.00 0.00; Zn -1.63 -0.68 -0.64; Ga 2.11 0.98 -0.38; O 1.84 1.12 1.42; Zn 0.89 -0.15 2.49; O 2.53 -0.77 -0.86; O 1.13 2.12 -1.45; O -1.08 2.37 1.19; O -1.36 -2.49 -0.44; O -2.79 0.79 -0.84; O 1.56 -1.91 2.01; Zn -0.06 3.26 -0.33; Ga -2.73 1.83 0.68; Ga 2.80 -1.75 0.65; Zn 0.18 1.46 -3.08", "imaginary_wavenumber_cm⁻¹": 85}, "end": {"it_is": "a fluoride ion", "its_anions": [{"atom": "F", "its_metals_(and_how_many_O_each_has)": "Zn at 1.92 Å (3 O), Ga at 2.16 Å (4 O)", "Bader_charge_e": -0.81}]}, "end_over_the_start_eV": {"r²SCAN": 0.37, "HSE06": 0.34, "DD-PBE0": 0.36, "HISS": 0.37, "HSE06, relaxed": 0.34}, "barrier_eV": {"r²SCAN": 0.56, "HSE06": 0.55, "DD-PBE0": 0.56, "HISS": 0.55, "HSE06, relaxed": 0.55}, "barrier's_range_across_methods": {"eV": 0.02, "percent_of_their_mean": 3}, "zero-point_change_eV": -0.01, "rates": {"100 °C": {"prefactor_THz": 130.0, "log10_of_the_rate_per_second": {"r²SCAN": 6.6, "HSE06": 6.7, "DD-PBE0": 6.5, "HISS": 6.7, "HSE06, relaxed": 6.7}, "range_in_decades": 0.2}, "250 °C": {"prefactor_THz": 140.0, "log10_of_the_rate_per_second": {"r²SCAN": 8.8, "HSE06": 8.9, "DD-PBE0": 8.7, "HISS": 8.8, "HSE06, relaxed": 8.9}, "range_in_decades": 0.2}, "400 °C": {"prefactor_THz": 140.0, "log10_of_the_rate_per_second": {"r²SCAN": 10.0, "HSE06": 10.0, "DD-PBE0": 9.9, "HISS": 10.0, "HSE06, relaxed": 10.0}, "range_in_decades": 0.1}}}, {"hop": "F moves to another place", "its_move_Å": 3.23, "its_metals": {"kept": "none", "lost": "Zn2", "gained": "Zn3"}, "saddles_on_the_way": 3, "film's_change": {"furthest_move": "F by 3.23 Å", "move_over_0.5_Å": "1 F, 1 Zn and 3 O", "bonds_broken": "3 Zn–O", "bonds_made": "2 Zn–O"}, "saddle": {"its_unstable_mode_moves_most": "F", "its_anions": [{"atom": "F", "its_metals_(and_how_many_O_each_has)": "Zn at 1.90 Å (3 O), Zn at 2.35 Å (3 O)", "Bader_charge_e": -0.8}], "atoms_within_3.5_Å_of_the_moving_F_xyz": "F 0.00 0.00 0.00; Zn 1.80 0.60 0.17; Zn -0.75 -1.80 1.31; O -2.19 -1.36 0.16; O 0.88 1.56 1.88; Ga -2.78 0.27 0.68; O 0.04 -1.50 -2.53; O 0.61 -2.84 0.51; O -2.38 1.89 -0.03; O 2.85 -1.04 -0.01; Ga -1.35 2.51 -1.40; Ga 0.27 -2.88 -1.34; Zn -1.49 -0.41 -2.83; Zn -0.48 0.56 3.14; O 0.30 3.08 -0.91; Ga 0.51 3.19 0.93; O -2.37 0.51 2.46", "imaginary_wavenumber_cm⁻¹": 72}, "end": {"it_is": "a fluoride ion", "its_anions": [{"atom": "F", "its_metals_(and_how_many_O_each_has)": "Zn at 2.03 Å (3 O), Zn at 2.07 Å (4 O), Zn at 2.29 Å (4 O)", "Bader_charge_e": -0.81}]}, "end_over_the_start_eV": {"r²SCAN": 0.11, "HSE06": 0.14, "DD-PBE0": 0.14, "HISS": 0.14, "HSE06, relaxed": 0.14}, "barrier_eV": {"r²SCAN": 0.7, "HSE06": 0.73, "DD-PBE0": 0.78, "HISS": 0.8, "HSE06, relaxed": 0.73}, "barrier's_range_across_methods": {"eV": 0.1, "percent_of_their_mean": 13}, "zero-point_change_eV": -0.03, "other_saddles_that_slow_it": [{"over_r²SCAN's_highest_eV": {"r²SCAN": -0.08, "HSE06": -0.07, "DD-PBE0": -0.08, "HISS": -0.05}, "imaginary_wavenumber_cm⁻¹": 50, "zero-point_change_eV": -0.04, "prefactor_THz": {"100 °C": 30.0, "250 °C": 26.0, "400 °C": 24.0}}], "rates": {"100 °C": {"prefactor_THz": 24.0, "log10_of_the_rate_per_second": {"r²SCAN": 3.9, "HSE06": 3.5, "DD-PBE0": 2.8, "HISS": 2.6, "HSE06, relaxed": 3.4}, "range_in_decades": 1.3}, "250 °C": {"prefactor_THz": 21.0, "log10_of_the_rate_per_second": {"r²SCAN": 6.5, "HSE06": 6.2, "DD-PBE0": 5.8, "HISS": 5.6, "HSE06, relaxed": 6.2}, "range_in_decades": 1.0}, "400 °C": {"prefactor_THz": 21.0, "log10_of_the_rate_per_second": {"r²SCAN": 8.0, "HSE06": 7.8, "DD-PBE0": 7.4, "HISS": 7.2, "HSE06, relaxed": 7.7}, "range_in_decades": 0.8}}, "notes": ["Its rates count the other saddle given too, while the barrier and the prefactor beside them are those of r²SCAN's highest alone. A height over it is from single points at both saddles, as the search left them, with spin tested only at a narrow gap. Relaxed HSE06 takes HSE06's."]}], "barriers_of_the_other_hops_that_were_found,_in_r²SCAN_at_the_lower_cutoff_eV": [0.84, 1.42, 1.68, 1.79], "notes": ["While its hops were searched, it settled 0.16 eV under the first search's lowest form, in r²SCAN, and they start from there."]}], "note_on_the_runs": "A run of rough relaxations has up to four, with the time of all and the steps of the longest.", "run_times": ["rough r²SCAN relaxations of a search, in our DFT code, 12 runs (163 atoms): 130 to 2,126 s each on 4 vCPUs (AMD EPYC, Intel Xeon).", "rough r²SCAN bands, with their saddles and descents, in our DFT code, 31 runs (163 atoms): 178 to 3,800 s each on 4 vCPUs (AMD EPYC, Intel Xeon).", "r²SCAN saddle search and single point, in our DFT code, 2 runs (163 atoms): 598 to 697 s each on 8 vCPUs (Intel Xeon).", "single points in HSE06, DD-PBE0, HISS, with the search for lower states, in our DFT code, 4 runs (163 atoms): 39 to 60 s each on one H100.", "HSE06 saddle search and single point, in our DFT code, 2 runs (163 atoms): 24 to 30 s each on one H100.", "r²SCAN relaxation and single point, in our DFT code, 2 runs (163 atoms): 437 to 592 s each on 8 vCPUs (Intel Xeon).", "HSE06 relaxation and single point, in our DFT code, 2 runs (163 atoms): 20 to 29 s each on one H100.", "the whole cell's rough r²SCAN force constants, by finite differences, in our DFT code, 4 runs (163 atoms): 194 to 223 s each on one H100.", "single points in r²SCAN, HSE06, DD-PBE0, HISS, with the search for lower states, in our DFT code, 2 runs (163 atoms): 45 to 51 s each on one H100."]}